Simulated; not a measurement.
{"material": "R-3c Al₂O₃(0001) on F-43m GaAs(111)B", "family": "junctions of semiconductors and insulators", "design": {"substrate": "GaAs", "film": "Al2O3", "fit": 1}, "method": "One abrupt interface between two stoichiometric slabs in vacuum, at 0 K, with the film strained to the substrate. Indices are on the axes of each space group's standard setting. Each crystal was relaxed beforehand in r²SCAN+rVV10 in VASP. The learned potential PET-MAD ranked its faces and endings, and with D3 chose the arrangement, and but for magnetic metals and some other magnets set the film's thinning and inner displacements and each slab's far face, which DFT holds as they are. r²SCAN+rVV10 in our DFT code (PAW, 480 eV, dipole correction) relaxed up to 6 Å on each side of the interface, and the same atoms of each slab alone, for up to three pairs of endings. The values are those of the pair with the highest work of separation less the cost of its two cuts, which is the potential's less what the bare slabs gain in DFT. Band edges are those of the unstrained bulk crystals in HSE06, plus any spin–orbit shift from r²SCAN in VASP, lined up by the atoms' potentials in each slab's middle, and followed to the interface along any field there.", "check_against_measurements": {"summary": "The valence offsets were compared with published measurements on 103 pairs, whatever face was measured, and the conduction offsets on 40, many of them derived from measured gaps. They were 0.91 and 0.93 eV off (root mean square). Half of the valence offsets were within 0.38 eV, but 19 missed by over 1 eV, and the worst by 3.9 eV. Sorted afterwards, those with a face that is said to be made neutral by a partly filled plane, or with a warning of a field, did no better than predicting no change, and those with a gap of over 6 eV were about 1.2 eV off. The work and the dipole are unchecked. About a fifth of the library was added after this comparison: most of its magnets, ordered alloys and semimetals, every crystal of over 24 atoms, and those with Pr, Nd or a noble gas.", "properties": {"valence offset": {"bar": "missed, with a mean error in a change of 0.92 eV, against a bar of 0.35 and 1.76 for predicting no change", "least_change_taken_as_resolved": "0.95 eV"}, "conduction offset": {"bar": "missed, with a mean error in a change of 0.70 eV, against a bar of 0.35 and 1.42 for predicting no change", "least_change_taken_as_resolved": "0.95 eV"}}}, "known_limit": "Our DFT code often warns that a k-mesh, which is shifted off Γ, lacks the crystal's symmetry. For 107 bulk crystals with that warning, the HSE06 gaps were within 0.1 eV of VASP's. Its effect on the slabs is untested.", "warnings": ["Nothing tests how far the two crystals would react in time, or whether this interface could be grown. Other faces, endings or oxygen contents can give very different values."], "caution": "Some of these results are doubtful; see the notes after them.", "substrate": {"formula": "GaAs", "space_group": "F-43m", "lattice_lengths_A": [5.65, 5.65, 5.65], "face": "(111)B", "cells_in_the_ending": 4, "outer_planes_before_relaxing": "Ga, As₄ at 2.4 Å", "on_the_relaxed_bare_face": "each element's outermost atom lies at a depth of 0.0 Å for Ga and 1.0 Å for As", "hse06_gap_eV": 1.31, "r2scan_rvv10_gap_without_spin_orbit_coupling_eV": 1.02, "spin_orbit_coupling_included": true, "bare_ionisation_energy_eV": 4.86, "bare_electron_affinity_eV": 3.55}, "film": {"formula": "Al2O3", "space_group": "R-3c", "lattice_lengths_A": [4.749, 4.749, 12.952], "face": "(0001)", "cells_in_the_ending": 1, "outer_planes_before_relaxing": "Al, O₃ at 0.8 Å, Al at 1.7 Å, Al at 2.2 Å", "on_the_relaxed_bare_face": "each element's outermost atom lies at a depth of 0.0 Å for Al and 0.2 Å for O", "note": "The lattice lengths are the unstrained crystal's, and the bare levels the strained film's.", "hse06_gap_eV": 8.2, "r2scan_rvv10_gap_without_spin_orbit_coupling_eV": 7.18, "spin_orbit_coupling_included": false, "bare_ionisation_energy_eV": 6.94, "bare_electron_affinity_eV": -1.26}, "fit": "3 cells of Al₂O₃(0001) on 4 of GaAs(111)B, with [1-100] along [10-1], in 55.3 Å² and 176 atoms; the film is strained by −2.9% and −2.9% in the plane and +1.5% along its normal", "values": {"valence_offset_eV": -2.91, "conduction_offset_eV": 3.99, "work_of_separation_J_per_m2": 1.62, "shortest_distance_across_A": 1.89, "interface_dipole_eV": -0.82, "alignment": "straddling (type I), with the lower conduction edge in GaAs and the higher valence edge in GaAs"}, "standard_errors": {}, "definitions": {"valence_offset_eV": "The film's valence edge less the substrate's.", "conduction_offset_eV": "The film's conduction edge less the substrate's.", "work_of_separation_J_per_m2": "The energy to part the interface into two relaxed slabs, with the film still strained.", "shortest_distance_across_A": "The shortest distance between an atom of the substrate and one of the film.", "interface_dipole_eV": "How far joining raises the film's levels against the substrate's, from where a common vacuum level puts them."}, "search": ["the learned potential PET-MAD, with D3's dispersion, relaxed 32 placings of 2 pairs of endings, and has a work of separation of 1.60 J/m² for this one", "GaAs(111)B is made neutral by a partly filled outer plane, and ends, before relaxing and in 4 cells of its face, in Ga, As₄ at 2.4 Å", "Al₂O₃ ends, before relaxing and in one cell of its face, in Al, O₃ at 0.8 Å, Al at 1.7 Å, Al at 2.2 Å"], "other_endings": ["in the same DFT with GaAs ending in As₃, Ga₄ at 0.8 Å, which ranks 1.29 J/m² behind: valence offset −0.51 eV, conduction offset +6.38 eV, dipole +0.57 eV and work of separation 0.46 J/m², with a bare ionisation energy of 5.85 eV for GaAs and Al–As nearest across (its joined cell's furthest atom, of Ga, moved 0.52 Å; less sure, for next to no gap in the joined cell and states deep in a bare slab's gap)"], "bonding": "shortest distance across 1.89 Å (O–Ga, the film's atom first); contacts within 1.17 times their covalent radii and 0.7 Å of both atoms' shortest: O–Ga 5.4 per nm² at 1.89 Å, Al–As 5.4 per nm² at 2.55–2.56 Å", "structure": {"cell_A": [[7.99, 0.0, 0.0], [-3.995, 6.919, 0.0], [0.0, 0.0, 51.84]], "symbols": "Ga Ga Ga As As As As Ga Ga Ga Ga As As As As Ga Ga Ga Ga As As As As Ga Ga Ga Ga As As As As Ga Ga Ga Ga As As As As Ga Ga Ga Ga As As As As Ga Ga Ga Ga As As As As Ga Al O O O Al Al O O O Al Al O O O Al Al O O O Al Al O O O Al Al O O O Al Al O O O Al Al O O O Al Al O O O Al Al O O O Al Al O O O Al Al O O O Al Al O O O Al Al O O O Al Al O O O Al Al O O O Al Al O O O Al Al O O O Al Al O O O Al Al O O O Al Al O O O Al Al O O O Al Al O O O Al Al O O O Al", "substrate_atoms": 56, "positions_from_the_learned_potential_A": [[2.15, 5.67, 6.66], [3.99, 2.48, 6.66], [-2.15, 5.67, 6.66], [-1.75, 3.31, 6.74], [-0.0, 0.29, 6.74], [1.74, 3.31, 6.74], [-0.0, 6.91, 6.8], [0.0, 0.0, 9.23], [-1.99, 3.45, 9.23], [0.0, 6.92, 9.3], [1.99, 3.45, 9.22], [0.0, 4.6, 10.09], [1.99, 1.16, 10.09], [4.0, 4.61, 10.08], [6.0, 1.15, 10.09], [2.0, 1.15, 12.53], [-0.0, 4.61, 12.53], [5.99, 1.15, 12.53], [3.99, 4.61, 12.53], [2.0, 5.77, 13.34], [3.99, 2.31, 13.34], [-2.0, 5.77, 13.34], [-0.0, 2.31, 13.34], [3.99, 2.31, 15.79], [2.0, 5.77, 15.79], [0.0, 2.31, 15.79], [-2.0, 5.77, 15.79], [0.0, 0.0, 16.6], [5.99, 3.46, 16.6], [3.99, 0.0, 16.6], [2.0, 3.46, 16.6], [5.99, 3.46, 19.05], [0.0, 0.0, 19.05], [2.0, 3.46, 19.05], [3.99, 0.0, 19.05], [2.0, 1.15, 19.87], [-0.0, 4.61, 19.87], [5.99, 1.15, 19.87], [3.99, 4.61, 19.87], [-0.0, 4.61, 22.31], [2.0, 1.15, 22.31], [3.99, 4.61, 22.31], [5.99, 1.15, 22.31], [4.03, 2.32, 23.11], [1.97, 5.79, 23.11], [-0.0, 2.27, 23.11], [-2.0, 5.77, 23.16], [1.87, 5.91, 25.55], [4.18, 2.35, 25.55], [-2.0, 5.77, 25.64], [-0.05, 2.13, 25.55], [-1.79, 3.47, 26.52], [3.9, 6.74, 26.52], [2.0, 3.46, 26.0], [3.88, 0.17, 26.52], [1.99, 3.46, 28.29], [3.32, 1.15, 45.18], [3.36, 2.8, 44.93], [1.88, 0.36, 44.93], [0.74, 2.6, 44.93], [1.99, 3.46, 44.0], [0.66, 5.76, 43.75], [3.25, 4.18, 42.74], [0.75, 4.18, 42.74], [1.99, 2.01, 42.74], [3.33, 1.15, 41.85], [1.99, 3.46, 41.42], [2.09, 0.44, 40.54], [4.56, 0.44, 40.54], [3.32, 2.57, 40.54], [0.66, 1.15, 39.67], [3.33, 1.15, 39.22], [1.89, 1.86, 38.35], [-0.57, 6.48, 38.35], [0.66, 4.34, 38.35], [1.99, 3.46, 37.47], [4.66, 3.46, 37.03], [0.76, 2.75, 36.16], [3.23, 2.75, 36.16], [1.99, 4.88, 36.16], [3.33, 1.15, 35.28], [1.99, 3.46, 34.84], [4.56, 1.86, 33.97], [2.09, 1.86, 33.96], [-0.67, 6.65, 33.96], [0.67, 1.14, 33.09], [3.35, 1.14, 32.64], [3.4, 2.75, 31.75], [1.91, 0.46, 31.78], [0.68, 2.59, 31.75], [1.99, 3.46, 30.93], [4.63, 3.47, 30.5], [3.23, 4.27, 29.46], [0.67, 4.13, 29.46], [2.08, 1.97, 29.46], [3.51, 0.96, 28.91], [-0.67, 3.46, 45.18], [-0.63, 5.11, 44.93], [5.87, 2.67, 44.93], [4.73, 4.91, 44.93], [-2.0, 5.76, 44.0], [0.66, 1.15, 43.75], [-0.75, 6.48, 42.74], [-3.25, 6.49, 42.74], [-2.0, 4.32, 42.74], [-0.67, 3.46, 41.85], [-2.0, 5.76, 41.42], [6.09, 2.75, 40.54], [0.56, 2.75, 40.54], [-0.67, 4.88, 40.54], [4.66, 3.46, 39.67], [-0.67, 3.46, 39.22], [-2.1, 4.17, 38.35], [-0.57, 1.86, 38.35], [-3.33, 6.65, 38.35], [-2.0, 5.76, 37.47], [0.66, 5.76, 37.03], [4.76, 5.05, 36.16], [-0.77, 5.05, 36.16], [1.99, 0.27, 36.16], [-0.67, 3.46, 35.28], [-2.0, 5.76, 34.84], [0.56, 4.17, 33.97], [-1.9, 4.17, 33.96], [-0.67, 2.04, 33.96], [4.66, 3.47, 33.09], [-0.69, 3.45, 32.64], [-0.57, 5.03, 31.78], [5.87, 2.72, 31.78], [4.64, 4.89, 31.78], [-2.0, 5.76, 30.79], [0.66, 5.74, 30.5], [-0.71, 6.4, 29.67], [-3.2, 6.56, 29.67], [-2.1, 4.33, 29.67], [-0.93, 3.4, 28.91], [3.32, 5.76, 45.18], [7.36, 0.49, 44.93], [1.88, 4.97, 44.93], [4.73, 0.29, 44.93], [5.99, 1.15, 44.0], [4.66, 3.46, 43.75], [-0.75, 1.87, 42.74], [4.74, 1.88, 42.74], [1.99, 6.63, 42.74], [3.33, 5.76, 41.85], [5.99, 1.15, 41.42], [2.09, 5.05, 40.54], [4.56, 5.05, 40.54], [7.32, 0.27, 40.54], [0.66, 5.76, 39.67], [3.33, 5.76, 39.22], [1.89, 6.48, 38.35], [3.42, 4.17, 38.35], [4.66, 2.04, 38.35], [5.99, 1.15, 37.47], [0.66, 1.15, 37.03], [4.76, 0.44, 36.16], [7.22, 0.44, 36.16], [5.99, 2.57, 36.16], [3.33, 5.76, 35.28], [5.99, 1.15, 34.84], [-3.43, 6.48, 33.97], [2.09, 6.48, 33.96], [3.33, 4.34, 33.96], [0.65, 5.77, 33.09], [3.33, 5.79, 32.64], [7.4, 0.47, 31.78], [1.9, 5.03, 31.75], [4.69, 0.27, 31.78], [5.99, 1.15, 30.74], [0.68, 1.17, 30.49], [-0.68, 1.83, 29.57], [4.74, 1.96, 29.57], [1.92, 6.59, 29.57], [3.4, 6.02, 28.91]], "relaxed_positions_A": [[2.15, 5.67, 6.66], [3.99, 2.48, 6.66], [-2.15, 5.67, 6.66], [-1.75, 3.31, 6.74], [-0.0, 0.29, 6.74], [1.74, 3.31, 6.74], [-0.0, 6.91, 6.8], [0.0, 0.0, 9.23], [-1.99, 3.45, 9.23], [0.0, 6.92, 9.3], [1.99, 3.45, 9.22], [0.0, 4.6, 10.09], [1.99, 1.16, 10.09], [4.0, 4.61, 10.08], [6.0, 1.15, 10.09], [2.0, 1.15, 12.53], [0.0, 4.61, 12.53], [5.99, 1.15, 12.53], [3.99, 4.61, 12.53], [2.0, 5.77, 13.34], [3.99, 2.31, 13.34], [-2.0, 5.77, 13.34], [0.0, 2.31, 13.34], [3.99, 2.31, 15.79], [2.0, 5.77, 15.79], [0.0, 2.31, 15.79], [-2.0, 5.77, 15.79], [0.0, 0.0, 16.6], [5.99, 3.46, 16.6], [3.99, 0.0, 16.6], [2.0, 3.46, 16.6], [5.99, 3.46, 19.05], [0.0, 0.0, 19.05], [2.0, 3.46, 19.05], [3.99, 0.0, 19.05], [2.0, 1.15, 19.87], [0.0, 4.61, 19.87], [5.99, 1.15, 19.87], [3.99, 4.61, 19.87], [0.0, 4.61, 22.31], [2.0, 1.15, 22.31], [3.99, 4.61, 22.31], [5.99, 1.15, 22.31], [4.02, 2.32, 23.12], [1.97, 5.78, 23.12], [-0.0, 2.27, 23.11], [-2.0, 5.77, 23.16], [1.86, 5.89, 25.56], [4.18, 2.36, 25.56], [-2.0, 5.78, 25.63], [-0.07, 2.12, 25.55], [-1.8, 3.48, 26.52], [3.9, 6.74, 26.53], [1.99, 3.45, 26.01], [3.88, 0.18, 26.53], [1.99, 3.46, 28.31], [3.32, 1.15, 45.2], [3.36, 2.8, 44.94], [1.87, 0.36, 44.95], [0.74, 2.6, 44.94], [1.99, 3.46, 44.01], [0.66, 5.77, 43.77], [3.24, 4.18, 42.76], [0.74, 4.19, 42.75], [1.99, 2.02, 42.76], [3.32, 1.15, 41.86], [1.99, 3.46, 41.43], [2.09, 0.44, 40.55], [4.56, 0.44, 40.55], [3.32, 2.58, 40.55], [0.66, 1.15, 39.68], [3.32, 1.15, 39.24], [1.89, 1.87, 38.36], [-0.57, 6.48, 38.36], [0.66, 4.34, 38.36], [1.99, 3.46, 37.49], [4.65, 3.46, 37.04], [0.76, 2.75, 36.17], [3.22, 2.75, 36.17], [1.99, 4.88, 36.17], [3.32, 1.15, 35.3], [1.99, 3.46, 34.85], [4.55, 1.87, 33.98], [2.09, 1.86, 33.98], [-0.67, 6.65, 33.98], [0.66, 1.14, 33.11], [3.34, 1.14, 32.66], [3.4, 2.75, 31.77], [1.91, 0.46, 31.79], [0.67, 2.59, 31.77], [1.99, 3.46, 30.95], [4.63, 3.47, 30.51], [3.23, 4.27, 29.47], [0.67, 4.13, 29.47], [2.07, 1.98, 29.47], [3.5, 0.96, 28.93], [-0.67, 3.46, 45.2], [-0.63, 5.11, 44.94], [5.87, 2.67, 44.95], [4.73, 4.91, 44.94], [-2.0, 5.77, 44.01], [0.66, 1.15, 43.77], [-0.75, 6.48, 42.76], [-3.25, 6.49, 42.75], [-2.01, 4.32, 42.76], [-0.67, 3.46, 41.86], [-2.0, 5.77, 41.43], [6.09, 2.75, 40.55], [0.56, 2.75, 40.55], [-0.67, 4.88, 40.55], [4.65, 3.46, 39.68], [-0.67, 3.46, 39.24], [-2.1, 4.17, 38.36], [-0.57, 1.86, 38.36], [-3.33, 6.65, 38.36], [-2.0, 5.77, 37.49], [0.66, 5.77, 37.04], [4.75, 5.05, 36.17], [-0.77, 5.06, 36.17], [1.99, 0.27, 36.17], [-0.67, 3.46, 35.3], [-2.0, 5.77, 34.85], [0.56, 4.17, 33.98], [-1.9, 4.17, 33.98], [-0.67, 2.04, 33.98], [4.66, 3.47, 33.11], [-0.7, 3.45, 32.66], [-0.57, 5.03, 31.79], [5.87, 2.72, 31.79], [4.63, 4.89, 31.79], [-2.0, 5.77, 30.79], [0.66, 5.74, 30.51], [-0.71, 6.4, 29.67], [-3.2, 6.57, 29.67], [-2.1, 4.33, 29.67], [-0.93, 3.4, 28.92], [3.32, 5.77, 45.2], [7.36, 0.5, 44.94], [1.87, 4.97, 44.95], [4.73, 0.3, 44.94], [5.99, 1.15, 44.01], [4.65, 3.46, 43.77], [-0.75, 1.87, 42.76], [4.74, 1.88, 42.75], [1.99, 6.63, 42.76], [3.32, 5.77, 41.86], [5.99, 1.15, 41.43], [2.09, 5.05, 40.55], [4.56, 5.06, 40.55], [7.32, 0.27, 40.55], [0.66, 5.77, 39.68], [3.32, 5.77, 39.24], [1.89, 6.48, 38.36], [3.42, 4.17, 38.36], [4.66, 2.04, 38.36], [5.99, 1.15, 37.49], [0.66, 1.15, 37.04], [4.75, 0.44, 36.17], [7.22, 0.44, 36.17], [5.99, 2.58, 36.17], [3.32, 5.77, 35.3], [5.99, 1.15, 34.85], [-3.44, 6.48, 33.98], [2.09, 6.48, 33.98], [3.32, 4.34, 33.98], [0.65, 5.77, 33.11], [3.33, 5.79, 32.66], [7.4, 0.46, 31.79], [1.9, 5.03, 31.77], [4.68, 0.27, 31.79], [5.99, 1.15, 30.75], [0.68, 1.17, 30.51], [-0.68, 1.83, 29.58], [4.74, 1.96, 29.58], [1.92, 6.59, 29.58], [3.4, 6.02, 28.93]], "largest_force_eV_per_A": 0.051}, "notes_on_the_results": {"warnings": ["Alone, the slab of GaAs has states deep in its gap, as a face that isn't fully reconstructed does. Its bare levels, the dipole and the work may therefore be far from a real surface's, and so may the line-up where the crystals hardly bond.", "Alone, the slab of GaAs has rearranged, moving an atom of Ga by 2.6 Å. Its bare levels are that slab's, and the work is measured against it."]}, "run_times": ["structure search with the learned potential PET-MAD and D3 (176 atoms): 519 s on 16 vCPUs (AMD EPYC).", "r²SCAN+rVV10 potentials and edges of a bulk crystal in our DFT code, 2 runs (2 to 10 atoms): 8 to 9 s each on 16 vCPUs (AMD EPYC, Intel Xeon).", "HSE06 band edges of a bulk crystal in our DFT code, 2 runs (2 to 10 atoms): 11 to 20 s each on 16 vCPUs (Intel Xeon).", "r²SCAN+rVV10 relaxation of a slab in our DFT code, 5 runs (56 to 176 atoms): 38 to 356 s each on 16 vCPUs (AMD EPYC, Intel Xeon).", "r²SCAN+rVV10 single point of a slab in our DFT code, 5 runs (56 to 176 atoms): 49 to 486 s each on 16 vCPUs (AMD EPYC, Intel Xeon)."]}